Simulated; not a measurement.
{"series": "Substitutional W at the 1/2⟨111⟩ screw dislocation in bcc elements", "what_changes": "the host", "about": "These values are gathered from the members' own records, and the series may have further members that aren't given here. A pair of members is compared in the methods that have both. The methods disagree on it if two put it in opposite orders, each by more than any stated margin, and it's otherwise too close to tell if one is within that margin. Signs are counted likewise. A percentage is null where the mean size is within the margin. Agreement between methods doesn't show that they're right.", "quantities": [{"quantity": "the binding energy at the best place found, in eV (positive for attraction)", "methods_and_checks": ["Plane-wave PAW DFT, on periodic arrays of dislocations 1 to 4 nm apart. PBEsol relaxed the structures, or RPBE those of Fe, Co and Ni, and the other methods are single points. This kind of calculation narrowly missed its check against measurements. r²SCAN gave 9 of 13 bindings within a factor of 1.5 (median error 18%), while H in Al, N in Fe, O in Ta and Ag in Al were 36 to 70% too weak. Differences between like cases had 13 of 16 signs right, but a median error of 53%, where 50% was allowed. That covers only the hosts Al, Fe, Ni, Cu, Ag, Ta and W."], "members": [{"member": "Fe", "note": "Its record lists doubts.", "RPBE": 0.02, "r²SCAN": -0.07}, {"member": "Nb", "note": "Its record lists doubts.", "PBEsol": -0.02, "r²SCAN": -0.02, "RPBE": -0.01}, {"member": "Mo", "note": "Its record lists doubts.", "PBEsol": 0.0, "r²SCAN": 0.0, "RPBE": 0.0}, {"member": "Ta", "note": "Its record lists doubts.", "PBEsol": -0.01, "r²SCAN": -0.01, "RPBE": 0.0}], "agreement": {"margin": 0.03, "r²SCAN against RPBE": {"on_each_member's_sign": {"agree": 0, "disagree": 0, "too_close_to_tell": 4}, "on_each_pair's_order": {"agree": 0, "disagree": 0, "too_close_to_tell": 6}, "mean_difference": -0.0275, "mean_absolute_difference_as_percent_of_the_mean_size": null, "mean_absolute_difference_in_changes_between_members_as_percent_of_their_mean_size": null}, "PBEsol against RPBE": {"on_each_member's_sign": {"agree": 0, "disagree": 0, "too_close_to_tell": 3}, "on_each_pair's_order": {"agree": 0, "disagree": 0, "too_close_to_tell": 3}, "mean_difference": -0.00667, "mean_absolute_difference_as_percent_of_the_mean_size": null, "mean_absolute_difference_in_changes_between_members_as_percent_of_their_mean_size": null}}}]}